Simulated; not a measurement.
{"formula": "LiCe3SiS7", "space_group": "P6_3", "property": "magnetic ground state among collinear orders", "method": {"name": "r²SCAN", "program": "dft", "known_error": "On compounds of Ce, Yb and the actinides in our tests, it told rightly whether a magnet has a net moment or is an antiferromagnet in 29 of 41, and gave moments to 30 of 43 that have no magnetic order. Its competing phases and elements may have used any of our builds. Put on one zero, their energies agreed within 0.13 meV per atom in nine of ten, but about one magnetic run in fifty ended in another state."}, "notes": ["The moments are spins alone, and a site's is that within a sphere whose radius is about 0.4 of its atom's shortest bond.", "r²SCAN leaves the 4f electron of trivalent Ce at the Fermi level, which can make an insulator a metal. A partly filled 4f shell has several states in r²SCAN, and a calculation can end in one that is up to 0.1 eV per atom above the lowest.", "The moment on Ce is the spin alone, without the orbital moment, which opposes the spin and is usually larger."], "caution": "Some of these results are doubtful; see the notes after them.", "values": {"magnetic_order": "ferromagnetic", "kind_of_order_is_decided_in_this_method": false, "net_moment_μB_per_formula_unit": 3.0, "magnetisation_T": 0.13, "site_moments_μB": {"Ce": 0.99}, "list_of_orders": [{"order": "spins opposed in half of the Ce–Ce pairs at 4.33 Å, 1/3 at 4.85 Å, 7/12 at 5.58 Å and all at 5.77 Å", "energy_meV_per_magnetic_atom": -22}, {"order": "spins opposed in half of the Ce–Ce pairs at 4.33 Å, 2/3 at 4.85 Å, 7/12 at 5.58 Å and all at 5.77 Å", "energy_meV_per_magnetic_atom": -22}, {"order": "spins opposed in none of the Ce–Ce pairs at 4.33 Å, 2/3 at 4.85 Å, 1/3 at 5.58 Å and none at 5.77 Å", "energy_meV_per_magnetic_atom": -21}, {"order": "spins opposed in half of the Ce–Ce pairs at 4.33 Å, none at 4.85 Å, 1/4 at 5.58 Å and all at 5.77 Å", "energy_meV_per_magnetic_atom": -21}, {"order": "parallel spins", "energy_meV_per_magnetic_atom": 0}]}, "structure": {"cell": {"a": 10.262, "c": 5.77}, "sites": [["Li", "2a", 0, 0, 0], ["Ce", "6c", 0.1257, 0.3576, 0.2623], ["Si", "2b", "1/3", "2/3", 0.8479], ["S", "2b", "1/3", "2/3", 0.4839], ["S", "6c", 0.0842, 0.2425, 0.7432], ["S", "6c", 0.1139, 0.5892, 0.9874]], "relaxed_in": "r²SCAN", "starting_structure": "a guess, made by putting other elements into another crystal's structure, and relaxing or resizing it with learned potentials"}, "ground_state": {"method": "r²SCAN", "program": "dft", "energy_above_hull_meV_per_atom": 0}, "notes_on_the_results": {"notes": ["By their coarse meshes of k-points, the list's energies can be several meV off.", "The magnetic order is undecided, since the lowest states are too close to rank with confidence. One of them has a net moment of 1.0 μB per formula unit, and the values are for another. The pairs that S bridges at over 140° are Ce–S–Ce at 5.58 Å (156°) and 5.77 Å (140°).", "This is the lowest state found from 16 collinear starts. The list's distances and energies, per Ce, are from rougher runs with fewer k-points, on the structure relaxed from parallel spins. With the full k-points, and relaxed only where that promised a gain, the best other state (spins opposed in 2/3 of the pairs at 4.33 Å, 2/3 at 4.85 Å, 1/3 at 5.58 Å and none at 5.77 Å) lies 0.3 meV per Ce higher. The list leaves out further states, from −21 up.", "Started afresh as the opposed orders were, parallel spins lie at −22 meV per Ce too, with another filling of the orbitals. So the differences from parallel spins in the list aren't couplings of the spins, and the order is in doubt.", "Beside the open 4f shell of trivalent Ce, the gap in r²SCAN usually opens at the 4f levels, and one of this size was typically a third of HSE06's in our tests."]}}